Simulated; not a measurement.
{"material": "R-3m KBiS₂(10-14) on P6₃/mmc WSe₂(0001)", "family": "junctions of semiconductors and insulators", "design": {"substrate": "WSe2", "film": "KBiS2", "fit": 1}, "method": "One abrupt interface between two stoichiometric slabs in vacuum, at 0 K, with the film strained to the substrate. Indices are on the axes of each space group's standard setting. Each crystal was relaxed beforehand in r²SCAN+rVV10 in VASP. The learned potential PET-MAD ranked its faces and endings, and with D3 chose the arrangement, and but for magnetic metals and some other magnets set the film's thinning and inner displacements and each slab's far face, which DFT holds as they are. r²SCAN+rVV10 in our DFT code (PAW, 480 eV, dipole correction) relaxed up to 6 Å on each side of the interface, and the same atoms of each slab alone, for up to three pairs of endings. The values are those of the pair with the highest work of separation less the cost of its two cuts, which is the potential's less what the bare slabs gain in DFT. Band edges are those of the unstrained bulk crystals in HSE06, plus any spin–orbit shift, lined up by the atoms' potentials in each slab's middle, and followed to the interface along any field there. The spin–orbit shifts of KBiS₂ are HSE06's own, on that build. They're how far the whole zone's edges move, against the mean potential, when the coupling is turned on. The spin–orbit shifts of WSe₂ are from r²SCAN in VASP.", "check_against_measurements": {"summary": "The valence offsets were compared with published measurements on 103 pairs, whatever face was measured, and the conduction offsets on 40, many of them derived from measured gaps. They were 0.91 and 0.93 eV off (root mean square). Half of the valence offsets were within 0.38 eV, but 19 missed by over 1 eV, and the worst by 3.9 eV. Sorted afterwards, those with a face that is said to be made neutral by a partly filled plane, or with a warning of a field, did no better than predicting no change, and those with a gap of over 6 eV were about 1.2 eV off. The work and the dipole are unchecked. About a fifth of the library was added after this comparison: most of its magnets, ordered alloys and semimetals, every crystal of over 24 atoms, and those with Pr, Nd or a noble gas.", "properties": {"valence offset": {"bar": "missed, with a mean error in a change of 0.92 eV, against a bar of 0.35 and 1.76 for predicting no change", "least_change_taken_as_resolved": "0.95 eV"}, "conduction offset": {"bar": "missed, with a mean error in a change of 0.70 eV, against a bar of 0.35 and 1.42 for predicting no change", "least_change_taken_as_resolved": "0.95 eV"}}}, "known_limit": "Our DFT code often warns that a k-mesh, which is shifted off Γ, lacks the crystal's symmetry. For 107 bulk crystals with that warning, the HSE06 gaps were within 0.1 eV of VASP's. Its effect on the slabs is untested.", "warnings": ["Nothing tests how far the two crystals would react in time, or whether this interface could be grown. Other faces, endings or oxygen contents can give very different values."], "caution": "Some of these results are doubtful; see the notes after them.", "substrate": {"formula": "WSe2", "space_group": "P6_3/mmc", "lattice_lengths_A": [3.299, 3.299, 13.083], "face": "(0001)", "cells_in_the_ending": 1, "outer_planes_before_relaxing": "Se, W at 1.7 Å", "on_the_relaxed_bare_face": "each element's outermost atom lies at a depth of 0.0 Å for Se and 1.7 Å for W", "hse06_gap_eV": 1.4, "r2scan_rvv10_gap_without_spin_orbit_coupling_eV": 1.12, "spin_orbit_coupling_included": true, "bare_ionisation_energy_eV": 5.12, "bare_electron_affinity_eV": 3.72}, "film": {"formula": "KBiS2", "space_group": "R-3m", "lattice_lengths_A": [4.108, 4.108, 22.064], "face": "(10-14)", "cells_in_the_ending": 1, "outer_planes_before_relaxing": "KBiS₂, KBiS₂ at 3.1 Å", "on_the_relaxed_bare_face": "each element's outermost atom lies at a depth of 0.0 Å for K, 0.1 Å for S and 0.3 Å for Bi", "note": "The lattice lengths are the unstrained crystal's, and the bare levels the strained film's.", "hse06_gap_eV": 1.55, "r2scan_rvv10_gap_without_spin_orbit_coupling_eV": 1.78, "spin_orbit_coupling_included": true, "bare_ionisation_energy_eV": 4.99, "bare_electron_affinity_eV": 3.44}, "fit": "3 cells of KBiS₂(10-14) on 11 of WSe₂(0001), with [20-2-1] along [5-4-10], in 103.7 Å² and 216 atoms; the film is strained by +1.1% and −4.9% in the plane and +0.7% along its normal", "values": {"valence_offset_eV": -0.09, "conduction_offset_eV": 0.06, "work_of_separation_J_per_m2": 0.34, "shortest_distance_across_A": 3.47, "interface_dipole_eV": -0.21, "alignment": "between types I and II, as the two conduction edges are nearly level"}, "standard_errors": {}, "definitions": {"valence_offset_eV": "The film's valence edge less the substrate's.", "conduction_offset_eV": "The film's conduction edge less the substrate's.", "work_of_separation_J_per_m2": "The energy to part the interface into two relaxed slabs, with the film still strained.", "shortest_distance_across_A": "The shortest distance between an atom of the substrate and one of the film.", "interface_dipole_eV": "How far joining raises the film's levels against the substrate's, from where a common vacuum level puts them."}, "search": ["the learned potential PET-MAD, with D3's dispersion, relaxed 32 placings, and has a work of separation of 0.41 J/m² for this one", "WSe₂ ends, before relaxing and in one cell of its face, in Se, W at 1.7 Å", "KBiS₂ ends, before relaxing and in one cell of its face, in KBiS₂, KBiS₂ at 3.1 Å"], "other_endings": [], "bonding": "shortest distance across 3.47 Å (K–Se, the film's atom first); contacts within 1.17 times their covalent radii and 0.7 Å of both atoms' shortest: K–Se 5.8 per nm² at 3.47–3.72 Å", "structure": {"cell_A": [[-1.65, 8.572, 0.0], [-11.548, -2.857, 0.0], [0.0, 0.0, 60.48]], "symbols": "Se W Se Se W Se Se W Se Se W Se Se W Se Se W Se Se W Se Se W Se Se W Se Se W Se Se W Se Se W Se Se W Se Se W Se Se W Se Se W Se Se W Se Se W Se Se W Se Se W Se Se W Se Se W Se Se W Se Se W Se Se W Se Se W Se Se W Se Se W Se Se W Se Se W Se Se W Se Se W Se Se W Se Se W Se Se W Se Se W Se Se W Se Se W Se Se W Se Se W Se Se W Se Se W Se Se W Se Se W Se S K Bi S S K Bi S S K Bi S S K Bi S S K Bi S S K Bi S S K Bi S S K Bi S S K Bi S S K Bi S S K Bi S S K Bi S S K Bi S S K Bi S S K Bi S S K Bi S S K Bi S S K Bi S S K Bi S S K Bi S S K Bi S", "substrate_atoms": 132, "positions_from_the_learned_potential_A": [[-8.24, 0.95, 7.88], [-9.89, 1.9, 9.54], [-8.24, 0.95, 11.2], [-9.9, 1.9, 14.52], [-8.25, 0.95, 16.18], [-9.9, 1.9, 17.85], [-8.25, 0.95, 21.06], [-9.9, 1.9, 22.72], [-8.25, 0.95, 24.39], [-9.93, 1.93, 27.7], [-8.29, 0.98, 29.36], [-9.94, 1.93, 31.02], [-9.89, 3.8, 7.88], [-11.54, 4.76, 9.54], [-9.89, 3.8, 11.2], [-11.55, 4.76, 14.52], [-9.9, 3.81, 16.18], [-11.55, 4.76, 17.85], [-9.9, 3.81, 21.06], [-11.55, 4.76, 22.72], [-9.9, 3.81, 24.39], [-11.57, 4.78, 27.69], [-9.93, 3.83, 29.36], [-11.58, 4.78, 31.02], [-4.94, 0.95, 7.88], [-6.59, 1.9, 9.54], [-4.95, 0.95, 11.2], [-6.6, 1.9, 14.52], [-4.95, 0.95, 16.18], [-6.6, 1.9, 17.85], [-4.95, 0.95, 21.06], [-6.6, 1.9, 22.72], [-4.95, 0.95, 24.39], [-6.63, 1.92, 27.7], [-4.98, 0.98, 29.37], [-6.64, 1.92, 31.03], [-6.59, 3.8, 7.88], [-8.24, 4.76, 9.54], [-6.59, 3.8, 11.2], [-8.25, 4.76, 14.52], [-6.6, 3.81, 16.18], [-8.25, 4.76, 17.85], [-6.6, 3.81, 21.06], [-8.25, 4.76, 22.72], [-6.6, 3.81, 24.39], [-8.27, 4.78, 27.7], [-6.63, 3.83, 29.37], [-8.28, 4.77, 31.03], [-8.24, 6.66, 7.88], [-8.24, -0.96, 9.54], [-8.24, 6.66, 11.2], [-8.25, -0.95, 14.52], [-8.25, 6.67, 16.18], [-8.25, -0.95, 17.85], [-8.25, 6.67, 21.06], [-8.25, -0.95, 22.72], [-8.25, 6.67, 24.39], [-8.27, -0.93, 27.7], [-8.28, 6.68, 29.37], [-8.29, -0.94, 31.02], [-1.64, 0.95, 7.88], [-3.3, 1.9, 9.54], [-1.65, 0.95, 11.2], [-3.3, 1.9, 14.52], [-1.65, 0.95, 16.18], [-3.3, 1.9, 17.85], [-1.65, 0.95, 21.06], [-3.3, 1.9, 22.72], [-1.65, 0.95, 24.39], [-3.34, 1.92, 27.7], [-1.68, 0.97, 29.35], [-3.32, 1.92, 31.02], [-3.29, 3.8, 7.88], [-4.95, 4.76, 9.54], [-3.3, 3.8, 11.2], [-4.95, 4.76, 14.52], [-3.3, 3.81, 16.18], [-4.95, 4.76, 17.85], [-3.3, 3.81, 21.06], [-4.95, 4.76, 22.72], [-3.3, 3.81, 24.39], [-4.98, 4.78, 27.7], [-3.33, 3.83, 29.36], [-4.98, 4.77, 31.03], [-4.94, 6.66, 7.88], [-4.95, -0.96, 9.54], [-4.95, 6.66, 11.2], [-4.95, -0.95, 14.52], [-4.95, 6.67, 16.18], [-4.95, -0.95, 17.85], [-4.95, 6.67, 21.06], [-4.95, -0.95, 22.72], [-4.95, 6.67, 24.39], [-4.98, -0.93, 27.71], [-4.98, 6.68, 29.37], [-4.97, -0.93, 31.03], [-9.89, -1.91, 7.88], [-11.54, -0.96, 9.54], [-9.89, -1.91, 11.2], [-11.55, -0.95, 14.52], [-9.9, -1.9, 16.18], [-11.55, -0.95, 17.85], [-9.9, -1.9, 21.06], [-11.55, -0.95, 22.72], [-9.9, -1.9, 24.39], [-11.58, -0.93, 27.7], [-9.93, -1.89, 29.35], [-11.58, -0.93, 31.01], [-11.54, 0.95, 7.88], [-1.65, 4.76, 9.54], [-11.54, 0.95, 11.2], [-1.65, 4.76, 14.52], [-11.55, 0.95, 16.18], [-1.65, 4.76, 17.85], [-11.55, 0.95, 21.06], [-1.65, 4.76, 22.72], [-11.55, 0.95, 24.39], [-1.68, 4.78, 27.69], [-11.58, 0.98, 29.35], [-1.68, 4.78, 31.02], [-1.64, 6.66, 7.88], [-3.3, 7.61, 9.54], [-1.65, 6.66, 11.2], [-3.3, 7.62, 14.52], [-1.65, 6.67, 16.18], [-3.3, 7.62, 17.85], [-1.65, 6.67, 21.06], [-3.3, 7.62, 22.72], [-1.65, 6.67, 24.39], [-3.33, 7.63, 27.7], [-1.68, 6.68, 29.36], [-3.32, 7.63, 31.01], [-8.85, -1.01, 52.48], [-7.32, 1.85, 52.6], [-8.14, 6.25, 52.31], [-9.64, 3.69, 52.22], [-8.16, 6.19, 49.69], [-8.82, -0.5, 49.41], [-9.64, 3.68, 49.53], [-7.29, 2.29, 49.31], [-9.68, 3.81, 46.57], [-8.15, 6.64, 46.41], [-7.33, 2.35, 46.41], [-8.83, -0.06, 46.25], [-7.39, 2.4, 43.55], [-9.71, 4.27, 43.4], [-8.89, -0.01, 43.4], [-6.54, -1.47, 43.24], [-8.95, 0.03, 40.54], [-7.43, 2.86, 40.38], [-6.6, -1.43, 40.38], [-9.75, 4.73, 40.23], [-6.64, -1.35, 37.5], [-8.96, 0.5, 37.41], [-9.79, 4.87, 37.25], [-7.42, 3.34, 37.1], [-9.79, 4.86, 34.58], [-10.45, -1.86, 34.08], [-11.29, 2.3, 34.46], [-8.91, 0.98, 34.4], [-5.0, -0.06, 52.48], [-3.47, 2.8, 52.6], [-4.29, 7.2, 52.31], [-5.8, 4.64, 52.22], [-4.31, 7.14, 49.69], [-4.98, 0.45, 49.41], [-5.79, 4.63, 49.53], [-3.45, 3.24, 49.31], [-5.83, 4.76, 46.57], [-4.3, 7.59, 46.41], [-3.48, 3.3, 46.41], [-4.98, 0.89, 46.25], [-3.54, 3.35, 43.55], [-5.87, 5.22, 43.4], [-5.04, 0.94, 43.4], [-2.69, -0.52, 43.24], [-5.1, 0.99, 40.54], [-3.58, 3.81, 40.38], [-2.75, -0.47, 40.38], [-5.9, 5.69, 40.23], [-2.79, -0.39, 37.49], [-5.12, 1.43, 37.39], [-5.94, 5.83, 37.25], [-3.57, 4.3, 37.1], [-5.94, 5.83, 34.59], [-6.61, -0.92, 34.07], [-7.44, 3.26, 34.46], [-5.06, 1.96, 34.38], [-1.15, 0.89, 52.48], [-11.17, 0.89, 52.6], [-11.99, 5.3, 52.31], [-1.95, 5.59, 52.22], [-12.01, 5.24, 49.69], [-1.13, 1.4, 49.41], [-1.95, 5.58, 49.53], [-11.14, 1.34, 49.31], [-1.98, 5.71, 46.57], [-12.0, 5.68, 46.41], [-11.18, 1.4, 46.41], [-1.13, 1.84, 46.25], [-11.24, 1.45, 43.55], [-2.02, 6.18, 43.4], [-1.19, 1.89, 43.4], [-10.39, -2.43, 43.24], [-1.25, 1.94, 40.54], [-11.28, 1.91, 40.38], [-10.45, -2.38, 40.38], [-2.05, 6.64, 40.23], [-10.48, -2.3, 37.5], [-1.27, 2.39, 37.38], [-2.09, 6.78, 37.25], [-11.27, 2.38, 37.1], [-2.08, 6.78, 34.58], [-2.77, 0.04, 34.06], [-3.59, 4.22, 34.46], [-1.23, 2.89, 34.36]], "relaxed_positions_A": [[-8.24, 0.95, 7.88], [-9.89, 1.9, 9.54], [-8.24, 0.95, 11.2], [-9.9, 1.9, 14.52], [-8.25, 0.95, 16.18], [-9.9, 1.9, 17.85], [-8.25, 0.95, 21.06], [-9.9, 1.9, 22.72], [-8.25, 0.95, 24.39], [-9.93, 1.92, 27.67], [-8.28, 0.97, 29.34], [-9.93, 1.93, 31.01], [-9.89, 3.8, 7.88], [-11.54, 4.76, 9.54], [-9.89, 3.8, 11.2], [-11.55, 4.76, 14.52], [-9.9, 3.81, 16.18], [-11.55, 4.76, 17.85], [-9.9, 3.81, 21.06], [-11.55, 4.76, 22.72], [-9.9, 3.81, 24.39], [-11.58, 4.78, 27.67], [-9.93, 3.83, 29.34], [-11.58, 4.78, 31.01], [-4.94, 0.95, 7.88], [-6.59, 1.9, 9.54], [-4.95, 0.95, 11.2], [-6.6, 1.9, 14.52], [-4.95, 0.95, 16.18], [-6.6, 1.9, 17.85], [-4.95, 0.95, 21.06], [-6.6, 1.9, 22.72], [-4.95, 0.95, 24.39], [-6.63, 1.92, 27.68], [-4.98, 0.98, 29.35], [-6.64, 1.92, 31.01], [-6.59, 3.8, 7.88], [-8.24, 4.76, 9.54], [-6.59, 3.8, 11.2], [-8.25, 4.76, 14.52], [-6.6, 3.81, 16.18], [-8.25, 4.76, 17.85], [-6.6, 3.81, 21.06], [-8.25, 4.76, 22.72], [-6.6, 3.81, 24.39], [-8.27, 4.78, 27.68], [-6.63, 3.82, 29.35], [-8.28, 4.78, 31.02], [-8.24, 6.66, 7.88], [-8.24, -0.96, 9.54], [-8.24, 6.66, 11.2], [-8.25, -0.95, 14.52], [-8.25, 6.67, 16.18], [-8.25, -0.95, 17.85], [-8.25, 6.67, 21.06], [-8.25, -0.95, 22.72], [-8.25, 6.67, 24.39], [-8.27, -0.93, 27.68], [-8.28, 6.68, 29.35], [-8.29, -0.94, 31.01], [-1.64, 0.95, 7.88], [-3.3, 1.9, 9.54], [-1.65, 0.95, 11.2], [-3.3, 1.9, 14.52], [-1.65, 0.95, 16.18], [-3.3, 1.9, 17.85], [-1.65, 0.95, 21.06], [-3.3, 1.9, 22.72], [-1.65, 0.95, 24.39], [-3.33, 1.92, 27.67], [-1.68, 0.97, 29.33], [-3.32, 1.92, 31.01], [-3.29, 3.8, 7.88], [-4.95, 4.76, 9.54], [-3.3, 3.8, 11.2], [-4.95, 4.76, 14.52], [-3.3, 3.81, 16.18], [-4.95, 4.76, 17.85], [-3.3, 3.81, 21.06], [-4.95, 4.76, 22.72], [-3.3, 3.81, 24.39], [-4.98, 4.78, 27.68], [-3.33, 3.83, 29.35], [-4.98, 4.78, 31.02], [-4.94, 6.66, 7.88], [-4.95, -0.96, 9.54], [-4.95, 6.66, 11.2], [-4.95, -0.95, 14.52], [-4.95, 6.67, 16.18], [-4.95, -0.95, 17.85], [-4.95, 6.67, 21.06], [-4.95, -0.95, 22.72], [-4.95, 6.67, 24.39], [-4.98, -0.93, 27.68], [-4.98, 6.68, 29.35], [-4.97, -0.93, 31.01], [-9.89, -1.91, 7.88], [-11.54, -0.96, 9.54], [-9.89, -1.91, 11.2], [-11.55, -0.95, 14.52], [-9.9, -1.9, 16.18], [-11.55, -0.95, 17.85], [-9.9, -1.9, 21.06], [-11.55, -0.95, 22.72], [-9.9, -1.9, 24.39], [-11.58, -0.93, 27.67], [-9.93, -1.89, 29.33], [-11.58, -0.94, 30.99], [-11.54, 0.95, 7.88], [-1.65, 4.76, 9.54], [-11.54, 0.95, 11.2], [-1.65, 4.76, 14.52], [-11.55, 0.95, 16.18], [-1.65, 4.76, 17.85], [-11.55, 0.95, 21.06], [-1.65, 4.76, 22.72], [-11.55, 0.95, 24.39], [-1.68, 4.78, 27.67], [-11.58, 0.97, 29.34], [-1.68, 4.79, 31.01], [-1.64, 6.66, 7.88], [-3.3, 7.61, 9.54], [-1.65, 6.66, 11.2], [-3.3, 7.62, 14.52], [-1.65, 6.67, 16.18], [-3.3, 7.62, 17.85], [-1.65, 6.67, 21.06], [-3.3, 7.62, 22.72], [-1.65, 6.67, 24.39], [-3.33, 7.63, 27.67], [-1.68, 6.68, 29.34], [-3.32, 7.64, 31.0], [-8.85, -1.03, 52.42], [-7.32, 1.83, 52.55], [-8.13, 6.24, 52.25], [-9.64, 3.67, 52.16], [-8.16, 6.17, 49.63], [-8.82, -0.52, 49.35], [-9.64, 3.66, 49.48], [-7.29, 2.28, 49.25], [-9.67, 3.79, 46.51], [-8.15, 6.62, 46.35], [-7.32, 2.34, 46.35], [-8.82, -0.08, 46.19], [-7.39, 2.38, 43.5], [-9.71, 4.26, 43.34], [-8.88, -0.03, 43.34], [-6.53, -1.49, 43.18], [-8.95, 0.02, 40.49], [-7.42, 2.84, 40.33], [-6.6, -1.44, 40.33], [-9.74, 4.72, 40.17], [-6.63, -1.36, 37.43], [-8.95, 0.49, 37.36], [-9.78, 4.87, 37.22], [-7.41, 3.32, 37.07], [-9.78, 4.85, 34.53], [-10.44, -1.87, 34.14], [-11.27, 2.32, 34.44], [-8.9, 0.99, 34.34], [-5.0, -0.07, 52.42], [-3.47, 2.78, 52.55], [-4.28, 7.19, 52.25], [-5.79, 4.62, 52.16], [-4.31, 7.13, 49.63], [-4.97, 0.43, 49.35], [-5.79, 4.62, 49.48], [-3.44, 3.23, 49.25], [-5.83, 4.75, 46.51], [-4.3, 7.57, 46.35], [-3.47, 3.29, 46.35], [-4.97, 0.88, 46.19], [-3.54, 3.33, 43.5], [-5.86, 5.21, 43.34], [-5.03, 0.92, 43.34], [-2.68, -0.54, 43.18], [-5.1, 0.97, 40.49], [-3.57, 3.8, 40.33], [-2.75, -0.49, 40.33], [-5.89, 5.67, 40.17], [-2.78, -0.4, 37.44], [-5.1, 1.44, 37.35], [-5.93, 5.83, 37.22], [-3.56, 4.28, 37.06], [-5.93, 5.81, 34.54], [-6.61, -0.93, 34.15], [-7.42, 3.26, 34.45], [-5.06, 1.95, 34.32], [-1.15, 0.88, 52.42], [-11.16, 0.88, 52.55], [-11.98, 5.28, 52.25], [-1.94, 5.58, 52.16], [-12.01, 5.22, 49.63], [-1.12, 1.39, 49.35], [-1.94, 5.57, 49.48], [-11.14, 1.32, 49.25], [-1.98, 5.7, 46.51], [-12.0, 5.67, 46.35], [-11.17, 1.38, 46.35], [-1.12, 1.83, 46.19], [-11.24, 1.43, 43.5], [-2.01, 6.16, 43.34], [-1.18, 1.88, 43.34], [-10.38, -2.44, 43.18], [-1.25, 1.92, 40.49], [-11.27, 1.89, 40.33], [-10.44, -2.39, 40.33], [-2.05, 6.62, 40.17], [-10.48, -2.31, 37.43], [-1.25, 2.39, 37.34], [-2.08, 6.78, 37.22], [-11.26, 2.36, 37.06], [-2.07, 6.77, 34.53], [-2.76, 0.03, 34.16], [-3.58, 4.22, 34.44], [-1.22, 2.9, 34.3]], "largest_force_eV_per_A": 0.029}, "notes_on_the_results": {"warnings": ["The comparison with measurements had no search of the whole zone, and took every spin–orbit shift from r²SCAN, so it doesn't test how the edges of KBiS₂ are found here."]}, "run_times": ["structure search with the learned potential PET-MAD and D3 (216 atoms): 294 s on 16 vCPUs (AMD EPYC).", "r²SCAN+rVV10 potentials and edges of a bulk crystal in our DFT code, 2 runs (4 to 6 atoms): 5 to 6 s each on 16 vCPUs (AMD EPYC).", "HSE06 band edges of a bulk crystal in our DFT code, 2 runs (4 to 6 atoms): 7 to 15 s each on 16 vCPUs (AMD EPYC).", "r²SCAN+rVV10 relaxation of a slab in our DFT code, 3 runs (84 to 216 atoms): 82 to 1,243 s each on 16 vCPUs (AMD EPYC, Intel Xeon).", "r²SCAN+rVV10 single point of a slab in our DFT code (216 atoms): 442 s on 60 vCPUs (Intel Xeon).", "r²SCAN+rVV10 single point of a slab in our DFT code, 2 runs (84 to 132 atoms): 59 to 245 s each on 16 vCPUs (AMD EPYC).", "HSE06 band edges of WSe₂, at listed points and over the zone, in our DFT code (6 atoms): 14 s on 16 vCPUs (AMD EPYC).", "HSE06 band edges of KBiS₂, at listed points and over the zone, in our DFT code (4 atoms): 15 s on 16 vCPUs (AMD EPYC).", "HSE06 band edges of KBiS₂ over the zone, without and with spin–orbit coupling, each started from r²SCAN, in our DFT code (4 atoms): 42 s on 16 vCPUs (Intel Xeon)."]}